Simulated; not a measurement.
{"formula": "La5PdGe2", "space_group": "Pbam", "property": "Bader charges", "method": {"name": "r²SCAN, with Bader's analysis of the density", "program": "our DFT code", "known_error": "In our tests on over 100 crystals, our DFT code's and VASP's mean charges of an element differed by 0.01 e in the median, and by about 0.3 e at most, in perchlorates, where our DFT code's match a calculation with all the electrons."}, "notes": ["Sites are numbered by element in the order of the structure's list, and are given only where an element's atoms differ by 0.05 e or more.", "A Bader charge is not an oxidation state: in a salt it's usually smaller, and in an alloy it also counts how the atoms share the space.", "Our own script averages the atoms' charges, and gives any maximum of the density on a bond between two like atoms of a non-metal or metalloid to those atoms.", "Electrons between the atoms, as in an electride, count as an atom's unless the density has a maximum there."], "structure": {"cell": {"a": 8.098, "b": 12.7, "c": 4.62}, "sites": [["La", "2a", 0, 0, 0], ["La", "4g", 0.1683, 0.2817, 0], ["La", "4h", 0.1868, 0.5698, 0.5], ["Pd", "2c", 0, 0.5, 0], ["Ge", "4h", 0.0586, 0.829, 0.5]], "relaxed_in": "r²SCAN", "starting_structure": "a guess, made by putting other elements into a known structure and scaling its cell"}, "values": {"mean_charges_e": {"La": 1.16, "Pd": -1.95, "Ge": -1.93}, "charges_of_unlike_sites_e": {"La1": 0.96, "La2": 1.33, "La3": 1.1}, "mean_basin_volumes_Å3": {"La": 26.3, "Pd": 34.0, "Ge": 36.1}}, "ground_state": {"method": "r²SCAN", "program": "our DFT code", "energy_above_hull_meV_per_atom": 22, "magnetic_order": "none"}, "run_times": {"this_property": ["Our DFT code, r²SCAN single point with Bader charges (16 atoms, 192 k-points): 47 s on 16 vCPUs (Intel Xeon)."]}}